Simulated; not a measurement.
{"material": "R-3c GaBO₃(10-11) on P-4m2 HgCdTe₂(100) [zincblende (110)]", "family": "junctions of semiconductors and insulators", "design": {"substrate": "HgCdTe2", "film": "GaBO3", "fit": 1}, "method": "One abrupt interface between two stoichiometric slabs in vacuum, at 0 K, with the film strained to the substrate. Indices are on the axes of each space group's standard setting. Each crystal was relaxed beforehand in r²SCAN+rVV10 in VASP. The learned potential PET-MAD ranked its faces and endings, and with D3 chose the arrangement, and but for magnetic metals and some other magnets set the film's thinning and inner displacements and each slab's far face, which DFT holds as they are. r²SCAN+rVV10 in our DFT code (PAW, 480 eV, dipole correction) relaxed up to 6 Å on each side of the interface, and the same atoms of each slab alone, for up to three pairs of endings. The values are those of the pair with the highest work of separation less the cost of its two cuts, which is the potential's less what the bare slabs gain in DFT. Band edges are those of the unstrained bulk crystals in HSE06, plus any spin–orbit shift from r²SCAN in VASP, lined up by the atoms' potentials in each slab's middle, and followed to the interface along any field there.", "check_against_measurements": {"summary": "The valence offsets were compared with published measurements on 103 pairs, whatever face was measured, and the conduction offsets on 40, many of them derived from measured gaps. They were 0.91 and 0.93 eV off (root mean square). Half of the valence offsets were within 0.38 eV, but 19 missed by over 1 eV, and the worst by 3.9 eV. Sorted afterwards, those with a face that is said to be made neutral by a partly filled plane, or with a warning of a field, did no better than predicting no change, and those with a gap of over 6 eV were about 1.2 eV off. The work and the dipole are unchecked. About a fifth of the library was added after this comparison: most of its magnets, ordered alloys and semimetals, every crystal of over 24 atoms, and those with Pr, Nd or a noble gas.", "properties": {"valence offset": {"bar": "missed, with a mean error in a change of 0.92 eV, against a bar of 0.35 and 1.76 for predicting no change", "least_change_taken_as_resolved": "0.95 eV"}, "conduction offset": {"bar": "missed, with a mean error in a change of 0.70 eV, against a bar of 0.35 and 1.42 for predicting no change", "least_change_taken_as_resolved": "0.95 eV"}}}, "known_limit": "Our DFT code often warns that a k-mesh, which is shifted off Γ, lacks the crystal's symmetry. For 107 bulk crystals with that warning, the HSE06 gaps were within 0.1 eV of VASP's. Its effect on the slabs is untested.", "warnings": ["Spin–orbit coupling may close or invert HgCdTe₂'s gap, which these edges don't allow for, so they may be out by a few tenths of an eV.", "Under this face, HgCdTe₂'s ordered cell has planes with unlike shares of Hg and Cd, where a random alloy's are alike. So its bare levels and the values belong to this ordering and ending, and needn't be the alloy's.", "HgCdTe₂ is a small ordered cell, which stands for a crystal whose mixed atoms are usually disordered. Its gap and band edges may differ from a random one's by a few tenths of an eV.", "Nothing tests how far the two crystals would react in time, or whether this interface could be grown. Other faces, endings or oxygen contents can give very different values."], "caution": "Some of these results are doubtful; see the notes after them.", "substrate": {"formula": "HgCdTe2", "space_group": "P-4m2", "lattice_lengths_A": [4.609, 4.609, 6.555], "face": "(100)", "cells_in_the_ending": 1, "outer_planes_before_relaxing": "CdTe, HgTe at 2.3 Å", "on_the_relaxed_bare_face": "each element's outermost atom lies at a depth of 0.0 Å for Te, 0.8 Å for Cd and 2.4 Å for Hg", "hse06_gap_eV": 0.43, "r2scan_rvv10_gap_without_spin_orbit_coupling_eV": 0.29, "spin_orbit_coupling_included": true, "bare_ionisation_energy_eV": 5.1, "bare_electron_affinity_eV": 4.67}, "film": {"formula": "GaBO3", "space_group": "R-3c", "lattice_lengths_A": [4.572, 4.572, 14.143], "face": "(10-11)", "cells_in_the_ending": 2, "outer_planes_before_relaxing": "GaO₂, B₂O₂ at 1.1 Å, Ga₂O₂ at 2.0 Å, O₂ at 2.3 Å", "on_the_relaxed_bare_face": "each element's outermost atom lies at a depth of 0.0 Å for O, 0.5 Å for Ga and 1.0 Å for B", "note": "The lattice lengths are the unstrained crystal's, and the bare levels the strained film's.", "hse06_gap_eV": 6.31, "r2scan_rvv10_gap_without_spin_orbit_coupling_eV": 5.06, "spin_orbit_coupling_included": true, "bare_ionisation_energy_eV": 8.98, "bare_electron_affinity_eV": 2.67}, "fit": "4 cells of GaBO₃(10-11) on 3 of HgCdTe₂(100), with [1-210] along [010], in 90.6 Å² and 240 atoms; the film is strained by +0.8% and +0.4% in the plane and −0.2% along its normal", "values": {"valence_offset_eV": -4.16, "conduction_offset_eV": 1.72, "work_of_separation_J_per_m2": 0.38, "shortest_distance_across_A": 2.2, "interface_dipole_eV": -0.28, "alignment": "straddling (type I), with the lower conduction edge in HgCdTe₂ and the higher valence edge in HgCdTe₂"}, "standard_errors": {}, "definitions": {"valence_offset_eV": "The film's valence edge less the substrate's.", "conduction_offset_eV": "The film's conduction edge less the substrate's.", "work_of_separation_J_per_m2": "The energy to part the interface into two relaxed slabs, with the film still strained.", "shortest_distance_across_A": "The shortest distance between an atom of the substrate and one of the film.", "interface_dipole_eV": "How far joining raises the film's levels against the substrate's, from where a common vacuum level puts them."}, "search": ["the learned potential PET-MAD, with D3's dispersion, relaxed 32 placings of 2 pairs of endings, and has a work of separation of 0.46 J/m² for this one", "HgCdTe₂ ends, before relaxing and in one cell of its face, in CdTe, HgTe at 2.3 Å", "GaBO₃(10-11) is made neutral by a partly filled outer plane, and ends, before relaxing and in 2 cells of its face, in GaO₂, B₂O₂ at 1.1 Å, Ga₂O₂ at 2.0 Å, O₂ at 2.3 Å", "HgCdTe₂'s indices are on its ordered cell's axes, and its (100) is the (110) face of its parent zincblende"], "other_endings": ["in the same DFT with HgCdTe₂ ending in HgTe, CdTe at 2.3 Å, which ranks 0.25 J/m² behind: valence offset −3.23 eV, conduction offset +2.64 eV, dipole +0.54 eV and work of separation 0.13 J/m², with a bare ionisation energy of 5.21 eV for HgCdTe₂ and O–Te nearest across (its joined cell's furthest atom, of O, moved 2.17 Å; less sure, for a rearranged joined cell and a rearranged bare slab)"], "bonding": "shortest distance across 2.20 Å (O–Cd, the film's atom first); contacts within 1.17 times their covalent radii and 0.7 Å of both atoms' shortest: O–Cd 4.4 per nm² at 2.20–2.40 Å, Ga–Te 2.2 per nm² at 2.50–2.56 Å", "structure": {"cell_A": [[4.609, 0.0, 0.0], [0.0, 19.666, 0.0], [0.0, 0.0, 53.76]], "symbols": "Hg Te Cd Te Hg Te Cd Te Hg Te Cd Te Hg Te Cd Te Hg Te Cd Te Hg Te Cd Te Hg Te Cd Te Hg Te Cd Te Hg Te Cd Te Hg Te Cd Te Hg Te Cd Te Hg Te Cd Te Hg Te Cd Te Hg Te Cd Te Hg Te Cd Te O O Ga B O B O O O Ga Ga O O B O B O O O Ga Ga O O B O B O O O Ga Ga O O B O B O O O Ga Ga O O B O B O O O Ga Ga O O B O B O O O Ga Ga O O B O B O O O Ga Ga O O B O B O O O Ga Ga O O B O B O Ga O O O O Ga B O B O O O Ga Ga O O B O B O O O Ga Ga O O B O B O O O Ga Ga O O B O B O O O Ga Ga O O B O B O O O Ga Ga O O B O B O O O Ga Ga O O B O B O O O Ga Ga O O B O B O O O Ga Ga O O B O B O Ga O O", "substrate_atoms": 60, "positions_from_the_learned_potential_A": [[4.61, 19.22, 7.76], [2.3, 4.78, 6.97], [2.31, 3.36, 9.41], [0.0, 1.7, 9.51], [0.0, 0.0, 11.79], [2.3, 4.91, 11.79], [2.3, 3.28, 14.09], [0.0, 1.65, 14.09], [0.0, 0.0, 16.4], [2.3, 4.91, 16.4], [2.3, 3.28, 18.7], [0.0, 1.65, 18.7], [0.0, 0.0, 21.01], [2.3, 4.91, 21.01], [2.3, 3.28, 23.31], [0.0, 1.65, 23.31], [0.28, 0.4, 25.84], [3.03, 4.34, 25.86], [1.81, 3.12, 28.18], [4.28, 1.34, 28.24], [4.61, 6.11, 7.76], [2.3, 11.33, 6.97], [2.31, 9.91, 9.41], [0.0, 8.26, 9.51], [0.0, 6.56, 11.79], [2.3, 11.46, 11.79], [2.3, 9.83, 14.09], [0.0, 8.2, 14.09], [0.0, 6.56, 16.4], [2.3, 11.46, 16.4], [2.3, 9.83, 18.7], [0.0, 8.2, 18.7], [0.0, 6.56, 21.01], [2.3, 11.46, 21.01], [2.3, 9.83, 23.31], [0.0, 8.2, 23.31], [1.69, 6.59, 26.11], [2.13, 11.37, 26.0], [1.77, 11.46, 28.93], [4.51, 8.31, 27.01], [4.61, 12.66, 7.76], [2.3, 17.89, 6.97], [2.31, 16.47, 9.41], [0.0, 14.81, 9.51], [0.0, 13.11, 11.79], [2.3, 18.02, 11.79], [2.3, 16.39, 14.09], [0.0, 14.76, 14.09], [0.0, 13.11, 16.4], [2.3, 18.02, 16.4], [2.3, 16.39, 18.7], [0.0, 14.76, 18.7], [0.0, 13.11, 21.01], [2.3, 18.02, 21.01], [2.3, 16.39, 23.31], [0.0, 14.76, 23.31], [4.42, 12.76, 25.26], [2.48, 18.39, 25.2], [2.15, 16.49, 27.05], [4.58, 14.94, 27.71], [0.34, 7.92, 46.79], [2.81, 0.5, 46.31], [1.91, 8.71, 46.23], [4.33, 7.3, 45.75], [2.94, 7.21, 45.76], [1.99, 1.45, 45.61], [0.72, 1.72, 45.87], [1.12, 9.36, 44.64], [3.44, 4.68, 44.86], [1.99, 5.77, 44.53], [4.23, 10.72, 44.62], [0.4, 6.86, 44.6], [2.67, 1.95, 44.49], [1.93, 9.12, 43.57], [3.3, 9.1, 43.7], [4.16, 4.28, 43.8], [0.95, 4.23, 43.83], [2.64, 6.57, 42.9], [0.33, 1.58, 42.91], [4.25, 7.69, 42.7], [1.92, 2.81, 42.82], [1.25, 8.81, 42.43], [3.53, 3.94, 42.58], [1.93, 6.22, 41.76], [0.56, 6.18, 41.81], [4.22, 11.12, 41.77], [2.84, 11.11, 41.81], [3.54, 8.45, 41.02], [1.24, 3.53, 41.02], [4.23, 4.71, 40.83], [1.93, 9.62, 40.83], [2.62, 5.89, 40.63], [0.31, 10.8, 40.63], [4.23, 8.13, 39.87], [1.01, 8.12, 39.88], [1.93, 3.21, 39.87], [3.31, 3.21, 39.88], [0.31, 5.45, 39.12], [2.62, 10.37, 39.12], [1.93, 6.63, 38.92], [4.23, 1.71, 38.92], [3.54, 7.81, 38.73], [1.24, 2.89, 38.73], [4.23, 5.13, 37.97], [2.85, 5.13, 37.97], [1.92, 10.05, 37.97], [0.54, 10.05, 37.97], [1.24, 7.37, 37.22], [3.54, 2.46, 37.22], [1.93, 3.63, 37.02], [4.23, 8.55, 37.02], [0.31, 4.82, 36.82], [2.62, 9.73, 36.82], [1.93, 7.05, 36.07], [3.31, 7.05, 36.07], [4.23, 2.14, 36.07], [1.01, 2.14, 36.07], [2.62, 4.38, 35.31], [0.31, 9.29, 35.31], [4.23, 5.56, 35.12], [1.93, 10.47, 35.12], [1.24, 6.74, 34.92], [3.54, 1.82, 34.92], [1.91, 4.04, 34.19], [0.53, 4.08, 34.13], [4.23, 8.96, 34.2], [2.86, 9.01, 34.14], [3.56, 6.37, 33.47], [1.25, 11.2, 33.34], [4.21, 2.58, 33.13], [1.96, 7.48, 33.26], [2.59, 3.69, 33.04], [0.34, 8.61, 33.07], [4.25, 5.99, 32.35], [1.01, 6.05, 32.25], [1.91, 10.84, 32.17], [3.31, 10.9, 32.12], [0.23, 3.5, 31.34], [2.68, 8.23, 31.49], [1.82, 4.45, 31.44], [4.32, 9.32, 31.45], [3.52, 5.52, 31.3], [1.23, 10.44, 31.06], [4.05, 4.34, 30.4], [2.81, 3.74, 30.05], [1.96, 7.78, 30.38], [0.57, 7.98, 30.34], [4.32, 6.76, 29.09], [0.25, 5.01, 29.39], [2.51, 7.14, 29.34], [0.34, 17.75, 46.79], [2.81, 10.33, 46.31], [1.91, 18.54, 46.23], [4.33, 17.13, 45.75], [2.94, 17.04, 45.76], [1.99, 11.29, 45.61], [0.72, 11.55, 45.87], [1.12, 19.2, 44.64], [3.44, 14.52, 44.86], [1.99, 15.6, 44.53], [4.23, 0.89, 44.62], [0.4, 16.69, 44.6], [2.67, 11.78, 44.49], [1.93, 18.95, 43.57], [3.3, 18.93, 43.7], [4.16, 14.11, 43.8], [0.95, 14.06, 43.83], [2.64, 16.4, 42.9], [0.33, 11.42, 42.91], [4.25, 17.52, 42.7], [1.92, 12.64, 42.82], [1.25, 18.64, 42.43], [3.53, 13.77, 42.58], [1.93, 16.05, 41.76], [0.56, 16.01, 41.81], [4.22, 1.29, 41.77], [2.84, 1.28, 41.81], [3.54, 18.28, 41.02], [1.24, 13.36, 41.02], [4.23, 14.54, 40.83], [1.93, 19.46, 40.83], [2.62, 15.72, 40.63], [0.31, 0.97, 40.63], [4.23, 17.96, 39.87], [1.01, 17.96, 39.88], [1.93, 13.04, 39.87], [3.31, 13.04, 39.88], [0.31, 15.28, 39.12], [2.62, 0.53, 39.12], [1.93, 16.46, 38.92], [4.23, 11.54, 38.92], [3.54, 17.64, 38.73], [1.24, 12.72, 38.73], [4.23, 14.96, 37.97], [2.85, 14.96, 37.97], [1.92, 0.21, 37.97], [0.54, 0.21, 37.97], [1.24, 17.21, 37.22], [3.54, 12.29, 37.22], [1.93, 13.47, 37.02], [4.23, 18.38, 37.02], [0.31, 14.65, 36.82], [2.62, 19.56, 36.82], [1.93, 16.89, 36.07], [3.31, 16.88, 36.07], [4.23, 11.97, 36.07], [1.01, 11.97, 36.07], [2.62, 14.21, 35.31], [0.31, 19.13, 35.31], [4.23, 15.39, 35.12], [1.93, 0.64, 35.12], [1.24, 16.57, 34.92], [3.54, 11.65, 34.92], [1.92, 13.86, 34.2], [0.54, 13.89, 34.12], [4.23, 18.79, 34.2], [2.85, 18.82, 34.14], [3.53, 16.12, 33.4], [1.19, 1.41, 33.36], [4.24, 12.33, 33.19], [1.94, 17.33, 33.24], [2.62, 13.52, 33.05], [0.3, 18.41, 33.05], [4.19, 15.8, 32.25], [0.97, 15.79, 32.15], [1.84, 1.07, 32.17], [3.24, 1.13, 32.14], [0.17, 13.12, 31.37], [2.59, 18.12, 31.47], [1.82, 14.19, 31.48], [4.24, 19.31, 31.47], [3.45, 15.54, 31.12], [1.16, 0.64, 31.1], [3.95, 12.7, 30.28], [2.64, 13.18, 30.19], [1.86, 17.87, 30.32], [0.47, 17.9, 30.31], [4.04, 16.5, 29.62], [4.25, 11.81, 29.32], [2.48, 17.42, 29.2]], "relaxed_positions_A": [[4.61, 19.22, 7.76], [2.3, 4.78, 6.97], [2.31, 3.36, 9.41], [0.0, 1.7, 9.51], [0.0, 0.0, 11.79], [2.3, 4.91, 11.79], [2.3, 3.28, 14.09], [0.0, 1.65, 14.09], [0.0, 0.0, 16.4], [2.3, 4.91, 16.4], [2.3, 3.28, 18.7], [0.0, 1.65, 18.7], [0.0, 0.0, 21.01], [2.3, 4.91, 21.01], [2.3, 3.28, 23.31], [0.0, 1.65, 23.31], [0.08, 0.4, 25.82], [3.11, 4.37, 25.84], [2.1, 2.9, 28.09], [4.45, 1.22, 28.37], [4.61, 6.11, 7.76], [2.3, 11.33, 6.97], [2.31, 9.91, 9.41], [0.0, 8.26, 9.51], [0.0, 6.56, 11.79], [2.3, 11.46, 11.79], [2.3, 9.83, 14.09], [0.0, 8.2, 14.09], [0.0, 6.56, 16.4], [2.3, 11.46, 16.4], [2.3, 9.83, 18.7], [0.0, 8.2, 18.7], [0.0, 6.56, 21.01], [2.3, 11.46, 21.01], [2.3, 9.83, 23.31], [0.0, 8.2, 23.31], [1.81, 6.66, 26.17], [2.18, 11.39, 26.03], [1.76, 11.45, 28.9], [4.56, 8.33, 27.09], [4.61, 12.66, 7.76], [2.3, 17.89, 6.97], [2.31, 16.47, 9.41], [0.0, 14.81, 9.51], [0.0, 13.11, 11.79], [2.3, 18.02, 11.79], [2.3, 16.39, 14.09], [0.0, 14.76, 14.09], [0.0, 13.11, 16.4], [2.3, 18.02, 16.4], [2.3, 16.39, 18.7], [0.0, 14.76, 18.7], [0.0, 13.11, 21.01], [2.3, 18.02, 21.01], [2.3, 16.39, 23.31], [0.0, 14.76, 23.31], [4.46, 12.74, 25.2], [2.37, 18.38, 25.23], [2.19, 16.46, 27.06], [4.64, 14.9, 27.81], [0.32, 7.96, 46.81], [2.78, 0.54, 46.32], [1.89, 8.75, 46.24], [4.31, 7.34, 45.76], [2.91, 7.25, 45.77], [1.97, 1.49, 45.62], [0.69, 1.76, 45.88], [1.1, 9.4, 44.65], [3.42, 4.72, 44.87], [1.97, 5.81, 44.54], [4.21, 10.76, 44.63], [0.38, 6.9, 44.62], [2.65, 1.99, 44.5], [1.91, 9.16, 43.58], [3.28, 9.14, 43.71], [4.14, 4.32, 43.81], [0.93, 4.27, 43.85], [2.62, 6.61, 42.91], [0.31, 1.63, 42.92], [4.23, 7.73, 42.71], [1.89, 2.85, 42.83], [1.23, 8.85, 42.45], [3.5, 3.98, 42.59], [1.91, 6.26, 41.77], [0.53, 6.22, 41.82], [4.19, 11.16, 41.78], [2.82, 11.15, 41.82], [3.52, 8.49, 41.03], [1.21, 3.57, 41.03], [4.21, 4.75, 40.84], [1.9, 9.66, 40.84], [2.6, 5.93, 40.64], [0.29, 10.84, 40.64], [4.21, 8.17, 39.88], [0.98, 8.16, 39.89], [1.91, 3.25, 39.88], [3.29, 3.25, 39.89], [0.29, 5.49, 39.13], [2.59, 10.41, 39.13], [1.9, 6.67, 38.93], [4.21, 1.75, 38.93], [3.52, 7.85, 38.74], [1.21, 2.93, 38.74], [4.2, 5.17, 37.98], [2.82, 5.17, 37.98], [1.9, 10.09, 37.98], [0.52, 10.09, 37.98], [1.21, 7.41, 37.23], [3.52, 2.5, 37.23], [1.9, 3.67, 37.03], [4.21, 8.59, 37.03], [0.29, 4.86, 36.83], [2.6, 9.77, 36.83], [1.91, 7.09, 36.08], [3.29, 7.09, 36.08], [4.21, 2.18, 36.08], [0.98, 2.18, 36.08], [2.59, 4.42, 35.32], [0.29, 9.33, 35.32], [4.21, 5.6, 35.13], [1.9, 10.51, 35.13], [1.21, 6.78, 34.93], [3.52, 1.86, 34.93], [1.89, 4.08, 34.18], [0.51, 4.12, 34.16], [4.21, 9.0, 34.2], [2.83, 9.04, 34.17], [3.54, 6.42, 33.51], [1.23, 11.24, 33.38], [4.2, 2.64, 33.11], [1.93, 7.51, 33.25], [2.55, 3.73, 33.04], [0.32, 8.66, 33.09], [4.21, 6.02, 32.38], [0.98, 6.08, 32.29], [1.9, 10.86, 32.2], [3.3, 10.92, 32.18], [0.2, 3.5, 31.42], [2.67, 8.27, 31.52], [1.77, 4.51, 31.36], [4.32, 9.36, 31.44], [3.47, 5.52, 31.37], [1.23, 10.47, 31.1], [4.04, 4.35, 30.45], [2.83, 3.76, 30.04], [1.97, 7.81, 30.4], [0.57, 8.0, 30.38], [4.35, 6.76, 29.1], [0.33, 5.04, 29.57], [2.53, 7.13, 29.4], [0.32, 17.79, 46.81], [2.78, 10.37, 46.32], [1.89, 18.58, 46.24], [4.31, 17.17, 45.76], [2.91, 17.08, 45.77], [1.97, 11.33, 45.62], [0.69, 11.59, 45.88], [1.1, 19.24, 44.65], [3.42, 14.56, 44.87], [1.97, 15.64, 44.54], [4.21, 0.93, 44.63], [0.38, 16.73, 44.62], [2.65, 11.82, 44.5], [1.91, 18.99, 43.58], [3.28, 18.97, 43.71], [4.14, 14.15, 43.81], [0.93, 14.1, 43.85], [2.62, 16.44, 42.91], [0.31, 11.46, 42.92], [4.23, 17.56, 42.71], [1.89, 12.68, 42.83], [1.23, 18.68, 42.45], [3.5, 13.81, 42.59], [1.91, 16.09, 41.77], [0.53, 16.05, 41.82], [4.19, 1.33, 41.78], [2.82, 1.32, 41.82], [3.52, 18.32, 41.03], [1.21, 13.4, 41.03], [4.21, 14.58, 40.84], [1.9, 19.5, 40.84], [2.6, 15.76, 40.64], [0.29, 1.01, 40.64], [4.21, 18.0, 39.88], [0.98, 18.0, 39.89], [1.91, 13.08, 39.88], [3.29, 13.08, 39.89], [0.29, 15.32, 39.13], [2.59, 0.57, 39.13], [1.9, 16.5, 38.93], [4.21, 11.58, 38.93], [3.52, 17.68, 38.74], [1.21, 12.77, 38.74], [4.2, 15.0, 37.98], [2.82, 15.0, 37.98], [1.9, 0.25, 37.98], [0.52, 0.25, 37.98], [1.21, 17.25, 37.23], [3.52, 12.33, 37.23], [1.9, 13.51, 37.03], [4.21, 18.42, 37.03], [0.29, 14.69, 36.83], [2.6, 19.6, 36.83], [1.91, 16.93, 36.08], [3.29, 16.92, 36.08], [4.21, 12.01, 36.08], [0.98, 12.01, 36.08], [2.59, 14.25, 35.32], [0.29, 19.17, 35.32], [4.21, 15.43, 35.13], [1.9, 0.68, 35.13], [1.21, 16.61, 34.93], [3.52, 11.69, 34.93], [1.89, 13.9, 34.2], [0.52, 13.93, 34.15], [4.2, 18.83, 34.19], [2.82, 18.85, 34.17], [3.51, 16.15, 33.42], [1.18, 1.44, 33.41], [4.22, 12.37, 33.17], [1.91, 17.38, 33.21], [2.59, 13.56, 33.06], [0.27, 18.46, 33.06], [4.16, 15.83, 32.26], [0.95, 15.82, 32.18], [1.84, 1.1, 32.23], [3.24, 1.16, 32.19], [0.15, 13.15, 31.4], [2.59, 18.15, 31.49], [1.81, 14.23, 31.46], [4.23, 19.37, 31.43], [3.42, 15.56, 31.15], [1.17, 0.67, 31.15], [3.93, 12.7, 30.31], [2.62, 13.18, 30.22], [1.86, 17.88, 30.34], [0.47, 17.91, 30.36], [4.05, 16.52, 29.62], [4.24, 11.77, 29.4], [2.49, 17.43, 29.23]], "largest_force_eV_per_A": 0.159}, "notes_on_the_results": {"warnings": ["GaBO₃'s bare levels, and so the dipole, are those of its partly filled plane, and may be far from a real surface's. So may the line-up, where the crystals hardly bond.", "The joined cell has rearranged, moving an atom of Cd in HgCdTe₂ by 2.0 Å and an atom of O in GaBO₃ by 2.4 Å, and another search could end elsewhere.", "The crystals have begun to react or mix, and the values include that. These atoms have lost at least half of their shortest bonds to their own crystal, and are bonded to the other: 1 Cd of HgCdTe₂ (from Te to O).", "Alone, the slab of GaBO₃ has rearranged, moving an atom of O by 2.2 Å. Its bare levels are that slab's, and the work is measured against it."]}, "run_times": ["structure search with the learned potential PET-MAD and D3 (240 atoms): 1,170 s on 16 vCPUs (AMD EPYC).", "r²SCAN+rVV10 potentials and edges of a bulk crystal in our DFT code, 2 runs (4 to 10 atoms): 4 s each on 16 vCPUs (AMD EPYC).", "HSE06 band edges of a bulk crystal in our DFT code, 2 runs (4 to 10 atoms): 8 to 15 s each on 16 vCPUs (AMD EPYC, Intel Xeon).", "r²SCAN+rVV10 relaxation of a slab in our DFT code, 5 runs (60 to 240 atoms): 125 to 3,639 s each on 16 vCPUs (AMD EPYC).", "r²SCAN+rVV10 single point of a slab in our DFT code, 2 runs (240 atoms): 315 to 374 s each on 60 vCPUs (AMD EPYC, Intel Xeon).", "r²SCAN+rVV10 single point of a slab in our DFT code, 3 runs (60 to 180 atoms): 104 to 254 s each on 16 vCPUs (AMD EPYC, Intel Xeon)."]}